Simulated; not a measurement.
{"material": "Im-3m Mo(110) on Pnma YScO₃(100)", "family": "metals on semiconductors and insulators", "design": {"substrate": "YScO3", "film": "Mo", "fit": 1}, "method": "One abrupt interface between two stoichiometric slabs in vacuum, at 0 K, with the film strained to the substrate. Each crystal was relaxed beforehand in r²SCAN+rVV10 in VASP. The learned potential PET-MAD ranked its faces and endings, and with D3 chose the arrangement, and but for a ferromagnet set the film's thinning and inner displacements and each slab's far face, which DFT holds as they are. r²SCAN+rVV10 in our DFT code (PAW, 480 eV, dipole correction) relaxed up to 6 Å on each side of the interface, and the same atoms of each slab alone, for up to three pairs of endings. The values are those of the pair with the highest work of separation less what its two cuts cost in the potential. Band edges are those of the unstrained bulk crystals in HSE06, plus any spin–orbit shift from r²SCAN in VASP, lined up by the atoms' potentials in each slab's middle, and followed to the interface along any field there.", "check_against_measurements": {"summary": "The barriers were compared with published measurements on 249 pairs, whatever face was measured and with a pair's two barriers related by its measured gap, and were 0.45 eV off for electrons and 0.53 for holes (root mean square), with the largest misses on wide gaps. Their differences between two substrates under one metal beat predicting none, though for electrons only narrowly without the gaps of over 5 eV, but those between two metals on one substrate didn't: they were 0.44 eV off against 0.38, though 70% of those measured at 0.2 eV or more had the right sign. The works were compared with those of 62 pairs, mostly from liquid drops on ceramics or glass and then raised by 28% (the median by which the solid metals' calculated surface energies exceed their liquids' measured surface tensions), and were 0.76 J/m² too high on average, most of all on nitrides, SiC and diamond, and their differences were worse than predicting none (1.04 against 0.54 J/m²). The dipole is unchecked. Where two metals' barriers were calculated to differ by 0.65 eV or more, the measured difference was typically a third of that, so a ranking of metals is the calculation's, and may not hold in real contacts. The 25 electron barriers that were calculated at 0.6 eV or less, with 1.5 eV or more for holes, were 0.5 eV too low on average. About a fifth of the library was added after this comparison: most of its magnets, ordered alloys and semimetals, every crystal of over 24 atoms, and those with Pr, Nd or a noble gas. Eleven electron barriers with those metals, seven of them Cr's, were then 0.77 eV off, or 0.43 without Cr on BN, which was 2.2 eV too low. Three more were stopped unfinished.", "properties": {"electron barrier": {"bar": "missed, with an error in a change of substrate of 0.63 eV, against a bar of 0.40 and 1.31 for predicting no change", "least_change_taken_as_resolved": "0.65 eV"}, "hole barrier": {"bar": "missed, with an error in a change of substrate of 0.80 eV, against a bar of 0.40 and 1.71 for predicting no change", "least_change_taken_as_resolved": "0.8 eV"}}, "failed": {"a barrier's change between two metals on one substrate": "an error of 0.44 eV, against a bar of 0.40 and 0.38 for predicting no change", "work of separation": "an error in a change of 1.04 J/m², against a bar of 0.45 and 0.54 for predicting no change"}}, "warnings": ["Nothing tests whether the two crystals would react, or whether this interface could be grown. Other faces, endings or oxygen contents can give very different values."], "caution": "Some of these results are doubtful; see the notes after them.", "substrate": {"formula": "YScO3", "space_group": "Pnma", "lattice_lengths_A": [5.715, 7.888, 5.417], "face": "(100)", "cells_in_the_ending": 1, "outer_planes_before_relaxing": "O₂, YO at 0.8 Å, Sc₂ at 1.1 Å, YO at 1.4 Å", "hse06_gap_eV": 6.3, "spin_orbit_coupling_included": true, "bare_ionisation_energy_eV": 7.09, "bare_electron_affinity_eV": 0.79}, "film": {"formula": "Mo", "space_group": "Im-3m", "lattice_lengths_A": [3.149, 3.149, 3.149], "face": "(110)", "cells_in_the_ending": 1, "outer_planes_before_relaxing": "Mo, Mo at 2.2 Å", "bare_work_function_eV": 4.68}, "fit": "6 cells of Mo(110) on 1 of YScO₃(100), with [1-1-1] along [001], in 42.7 Å² and 106 atoms; the film is strained by +2.3% and −0.7% in the plane and −0.6% along its normal", "values": {"electron_barrier_eV": 1.93, "hole_barrier_eV": 4.37, "work_of_separation_J_per_m2": 2.0, "shortest_distance_across_A": 2.22, "interface_dipole_eV": 1.96}, "standard_errors": {}, "definitions": {"electron_barrier_eV": "The substrate's conduction edge less the Fermi level.", "hole_barrier_eV": "The Fermi level less the substrate's valence edge.", "work_of_separation_J_per_m2": "The energy to part the interface into two relaxed slabs, with the film still strained.", "shortest_distance_across_A": "The shortest distance between an atom of the substrate and one of the film.", "interface_dipole_eV": "How far joining raises the film's levels against the substrate's, from where a common vacuum level puts them."}, "search": ["the learned potential PET-MAD, with D3's dispersion, relaxed 32 placings, and has a work of separation of 2.27 J/m² for this one", "YScO₃ ends, before relaxing and in one cell of its face, in O₂, YO at 0.8 Å, Sc₂ at 1.1 Å, YO at 1.4 Å"], "other_endings": [], "bonding": "shortest distance across 2.22 Å (Mo–O, the film's atom first); contacts within 1.17 times their covalent radii and 0.7 Å of both atoms' shortest: Mo–O 14.0 per nm² at 2.22–2.53 Å, Mo–Sc 4.7 per nm² at 2.86–3.22 Å, Mo–Y 2.3 per nm² at 3.24 Å", "structure": {"cell_A": [[5.417, 0.0, 0.0], [0.0, 7.888, 0.0], [0.0, 0.0, 44.8]], "symbols": "O O Y O Sc Sc O Y O O O O Y O Sc Sc O Y O O O O Y O Sc Sc O Y O O O O Y O Sc Sc O Y O O O O Y O Sc Sc O Y O O O O Y O Sc Sc O Y O O O O Y O Sc Sc O Y O O Mo Mo Mo Mo Mo Mo Mo Mo Mo Mo Mo Mo Mo Mo Mo Mo Mo Mo Mo Mo Mo Mo Mo Mo Mo Mo Mo Mo Mo Mo Mo Mo Mo Mo Mo Mo", "substrate_atoms": 70, "positions_from_the_learned_potential_A": [[3.43, 3.81, 6.62], [3.43, 0.14, 6.62], [2.8, 5.92, 7.29], [0.57, 1.97, 7.07], [5.25, 0.12, 7.48], [5.25, 3.83, 7.47], [4.91, 5.92, 7.63], [2.65, 1.98, 7.63], [1.57, 4.49, 8.57], [1.57, 7.35, 8.57], [4.4, 3.44, 9.22], [4.4, 0.51, 9.22], [0.15, 5.92, 9.89], [1.99, 1.97, 9.9], [2.67, 0.02, 10.26], [2.67, 3.92, 10.26], [3.39, 5.92, 10.51], [5.3, 1.97, 10.65], [1.04, 4.48, 11.4], [1.05, 7.35, 11.4], [3.73, 3.41, 12.02], [3.73, 0.53, 12.02], [2.61, 5.92, 12.75], [0.7, 1.97, 12.79], [0.0, 0.0, 13.12], [0.0, 3.94, 13.12], [4.71, 5.92, 13.44], [2.81, 1.97, 13.48], [1.68, 4.48, 14.22], [1.68, 7.36, 14.22], [4.39, 3.41, 14.87], [4.39, 0.53, 14.87], [0.1, 5.92, 15.61], [2.01, 1.97, 15.65], [2.71, 0.0, 15.97], [2.71, 3.94, 15.97], [3.41, 5.92, 16.3], [5.31, 1.97, 16.34], [1.03, 4.48, 17.08], [1.03, 7.36, 17.08], [3.73, 3.41, 17.73], [3.73, 0.53, 17.73], [2.61, 5.92, 18.47], [0.7, 1.97, 18.51], [0.0, 0.0, 18.83], [0.0, 3.94, 18.83], [4.71, 5.92, 19.16], [2.81, 1.97, 19.2], [1.68, 4.48, 19.93], [1.68, 7.36, 19.93], [4.39, 3.43, 20.58], [4.4, 0.52, 20.61], [0.12, 5.9, 21.31], [2.04, 1.96, 21.41], [2.72, 7.86, 21.66], [2.72, 3.96, 21.66], [3.43, 5.91, 22.01], [5.32, 2.01, 22.0], [1.05, 4.47, 22.8], [1.07, 7.29, 22.85], [3.75, 3.46, 23.41], [3.7, 0.41, 23.47], [2.61, 5.92, 24.13], [0.55, 1.94, 24.12], [5.37, 7.83, 24.55], [5.39, 3.96, 24.6], [4.75, 5.89, 24.95], [2.63, 2.0, 24.65], [1.81, 4.29, 25.52], [1.78, 7.63, 25.72], [0.36, 4.49, 38.18], [1.27, 3.18, 36.08], [0.36, 4.49, 33.87], [1.27, 3.18, 31.67], [0.38, 4.51, 29.43], [1.24, 3.19, 27.32], [1.27, 7.12, 38.18], [2.17, 5.81, 36.08], [1.26, 7.12, 33.87], [2.18, 5.8, 31.66], [1.24, 7.11, 29.41], [2.22, 5.73, 27.23], [2.17, 1.86, 38.18], [3.07, 0.55, 36.08], [2.17, 1.86, 33.87], [3.06, 0.53, 31.66], [2.17, 1.85, 29.45], [3.17, 0.54, 27.29], [3.07, 4.49, 38.18], [3.98, 3.18, 36.08], [3.07, 4.49, 33.87], [3.98, 3.18, 31.66], [3.08, 4.5, 29.46], [4.08, 3.07, 27.42], [3.97, 7.12, 38.18], [4.88, 5.81, 36.08], [3.97, 7.12, 33.87], [4.88, 5.81, 31.67], [3.97, 7.13, 29.42], [4.68, 5.78, 27.13], [4.88, 1.86, 38.18], [0.37, 0.55, 36.08], [4.88, 1.86, 33.87], [0.37, 0.53, 31.67], [4.89, 1.87, 29.49], [0.42, 0.51, 27.33]], "relaxed_positions_A": [[3.43, 3.81, 6.62], [3.43, 0.14, 6.62], [2.8, 5.92, 7.29], [0.57, 1.97, 7.07], [5.25, 0.12, 7.48], [5.25, 3.83, 7.47], [4.91, 5.92, 7.63], [2.65, 1.98, 7.63], [1.57, 4.49, 8.57], [1.57, 7.35, 8.57], [4.4, 3.44, 9.22], [4.4, 0.51, 9.22], [0.15, 5.92, 9.89], [1.99, 1.97, 9.9], [2.67, 0.02, 10.26], [2.67, 3.92, 10.26], [3.39, 5.92, 10.51], [5.3, 1.97, 10.65], [1.04, 4.48, 11.4], [1.05, 7.35, 11.4], [3.73, 3.41, 12.02], [3.73, 0.53, 12.02], [2.61, 5.92, 12.75], [0.7, 1.97, 12.79], [0.0, 0.0, 13.12], [0.0, 3.94, 13.12], [4.71, 5.92, 13.44], [2.81, 1.97, 13.48], [1.68, 4.48, 14.22], [1.68, 7.36, 14.22], [4.39, 3.41, 14.87], [4.39, 0.53, 14.87], [0.1, 5.92, 15.61], [2.01, 1.97, 15.65], [2.71, 0.0, 15.97], [2.71, 3.94, 15.97], [3.41, 5.92, 16.3], [5.31, 1.97, 16.34], [1.03, 4.48, 17.08], [1.03, 7.36, 17.08], [3.73, 3.41, 17.73], [3.73, 0.53, 17.73], [2.61, 5.92, 18.47], [0.7, 1.97, 18.51], [0.0, 0.0, 18.83], [0.0, 3.94, 18.83], [4.71, 5.92, 19.16], [2.81, 1.97, 19.2], [1.68, 4.48, 19.93], [1.68, 7.36, 19.93], [4.38, 3.42, 20.55], [4.39, 0.53, 20.58], [0.12, 5.9, 21.33], [2.03, 1.97, 21.39], [2.72, 7.87, 21.68], [2.72, 3.96, 21.68], [3.43, 5.91, 22.01], [5.3, 2.0, 22.02], [1.05, 4.47, 22.79], [1.07, 7.31, 22.84], [3.78, 3.44, 23.38], [3.74, 0.45, 23.45], [2.64, 5.95, 24.17], [0.59, 1.95, 24.11], [5.4, 7.85, 24.55], [5.41, 3.95, 24.6], [4.79, 5.9, 24.89], [2.66, 2.02, 24.66], [1.83, 4.3, 25.51], [1.83, 7.65, 25.69], [0.37, 4.46, 38.21], [1.27, 3.15, 36.11], [0.37, 4.46, 33.9], [1.28, 3.15, 31.69], [0.39, 4.48, 29.46], [1.25, 3.2, 27.34], [1.27, 7.09, 38.21], [2.18, 5.78, 36.11], [1.27, 7.09, 33.9], [2.17, 5.78, 31.68], [1.25, 7.08, 29.45], [2.21, 5.71, 27.26], [2.18, 1.83, 38.21], [3.08, 0.52, 36.11], [2.17, 1.83, 33.9], [3.07, 0.52, 31.68], [2.18, 1.81, 29.48], [3.17, 0.51, 27.31], [3.08, 4.46, 38.21], [3.98, 3.15, 36.11], [3.08, 4.46, 33.9], [3.99, 3.15, 31.69], [3.09, 4.46, 29.48], [4.07, 3.07, 27.39], [3.98, 7.09, 38.21], [4.89, 5.78, 36.11], [3.98, 7.09, 33.9], [4.88, 5.78, 31.69], [3.95, 7.08, 29.45], [4.73, 5.74, 27.16], [4.88, 1.83, 38.21], [0.37, 0.52, 36.11], [4.88, 1.83, 33.9], [0.36, 0.51, 31.69], [4.9, 1.84, 29.5], [0.38, 0.48, 27.34]], "largest_force_eV_per_A": 0.053}, "notes_on_the_results": {"known_limit": "Against measurements of liquid metals on crystals with a gap, this method's works of separation did worse than predicting no change. They are those of ideal, clean faces, and can be many times the measured ones, above all on diamond, SiC and nitrides. "}, "run_times": ["structure search with the learned potential PET-MAD and D3 (106 atoms): 184 s on 16 vCPUs (AMD EPYC).", "r²SCAN+rVV10 potentials and edges of a bulk crystal in our DFT code (20 atoms): 13 s on 16 vCPUs (AMD EPYC).", "HSE06 band edges of a bulk crystal in our DFT code (20 atoms): 14 s on 60 vCPUs (AMD EPYC).", "r²SCAN+rVV10 relaxation of a slab in our DFT code, 3 runs (36 to 106 atoms): 38 to 449 s each on 16 vCPUs (AMD EPYC, Intel Xeon).", "r²SCAN+rVV10 single point of a slab in our DFT code, 3 runs (36 to 106 atoms): 22 to 165 s each on 16 vCPUs (AMD EPYC, Intel Xeon)."]}